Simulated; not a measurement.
{"material": "I4₁/a CaWO₄(001) on 4H SiC(11-20)", "family": "junctions of semiconductors and insulators", "design": {"substrate": "SiC 4H", "film": "CaWO4", "fit": 1}, "method": "One abrupt interface between two stoichiometric slabs in vacuum, at 0 K, with the film strained to the substrate. Indices are on the axes of each space group's standard setting. Each crystal was relaxed beforehand in r²SCAN+rVV10 in VASP. The learned potential PET-MAD ranked its faces and endings, and with D3 chose the arrangement, and but for magnetic metals and some other magnets set the film's thinning and inner displacements and each slab's far face, which DFT holds as they are. r²SCAN+rVV10 in our DFT code (PAW, 480 eV, dipole correction) relaxed up to 6 Å on each side of the interface, and the same atoms of each slab alone, for up to three pairs of endings. The values are those of the pair with the highest work of separation less the cost of its two cuts, which is the potential's less what the bare slabs gain in DFT. Band edges are those of the unstrained bulk crystals in HSE06, plus any spin–orbit shift from r²SCAN in VASP, lined up by the atoms' potentials in each slab's middle, and followed to the interface along any field there.", "check_against_measurements": {"summary": "The valence offsets were compared with published measurements on 103 pairs, whatever face was measured, and the conduction offsets on 40, many of them derived from measured gaps. They were 0.91 and 0.93 eV off (root mean square). Half of the valence offsets were within 0.38 eV, but 19 missed by over 1 eV, and the worst by 3.9 eV. Sorted afterwards, those with a face that is said to be made neutral by a partly filled plane, or with a warning of a field, did no better than predicting no change, and those with a gap of over 6 eV were about 1.2 eV off. The work and the dipole are unchecked. About a fifth of the library was added after this comparison: most of its magnets, ordered alloys and semimetals, every crystal of over 24 atoms, and those with Pr, Nd or a noble gas.", "properties": {"valence offset": {"bar": "missed, with a mean error in a change of 0.92 eV, against a bar of 0.35 and 1.76 for predicting no change", "least_change_taken_as_resolved": "0.95 eV"}, "conduction offset": {"bar": "missed, with a mean error in a change of 0.70 eV, against a bar of 0.35 and 1.42 for predicting no change", "least_change_taken_as_resolved": "0.95 eV"}}}, "known_limit": "Our DFT code often warns that a k-mesh, which is shifted off Γ, lacks the crystal's symmetry. For 107 bulk crystals with that warning, the HSE06 gaps were within 0.1 eV of VASP's. Its effect on the slabs is untested.", "warnings": ["Nothing tests how far the two crystals would react in time, or whether this interface could be grown. Other faces, endings or oxygen contents can give very different values."], "caution": "Some of these results are doubtful; see the notes after them.", "substrate": {"formula": "SiC", "space_group": "P6_3mc (4H)", "lattice_lengths_A": [3.074, 3.074, 10.063], "face": "(11-20)", "cells_in_the_ending": 1, "outer_planes_before_relaxing": "Si₄C₄, Si₄C₄ at 1.5 Å", "on_the_relaxed_bare_face": "each element's outermost atom lies at a depth of 0.0 Å for C and 0.2 Å for Si", "hse06_gap_eV": 3.14, "r2scan_rvv10_gap_without_spin_orbit_coupling_eV": 2.57, "spin_orbit_coupling_included": false, "bare_ionisation_energy_eV": 6.57, "bare_electron_affinity_eV": 3.43}, "film": {"formula": "CaWO4", "space_group": "I4_1/a", "lattice_lengths_A": [5.222, 5.222, 11.258], "face": "(001)", "cells_in_the_ending": 1, "outer_planes_before_relaxing": "O₂, CaW at 1.0 Å, O₂ at 2.0 Å, O₂ at 2.8 Å", "on_the_relaxed_bare_face": "each element's outermost atom lies at a depth of 0.0 Å for O, 1.0 Å for W and 1.0 Å for Ca", "note": "The lattice lengths are the unstrained crystal's, and the bare levels the strained film's.", "hse06_gap_eV": 5.58, "r2scan_rvv10_gap_without_spin_orbit_coupling_eV": 4.54, "spin_orbit_coupling_included": true, "bare_ionisation_energy_eV": 8.61, "bare_electron_affinity_eV": 3.03}, "fit": "2 cells of CaWO₄(001) on 1 of SiC(11-20), with [100] along [1-100], in 53.6 Å² and 180 atoms; the film is strained by +2.0% and −3.6% in the plane and +1.1% along its normal", "values": {"valence_offset_eV": -2.75, "conduction_offset_eV": -0.31, "work_of_separation_J_per_m2": 2.27, "shortest_distance_across_A": 1.68, "interface_dipole_eV": -0.71, "alignment": "staggered (type II), with the lower conduction edge in CaWO₄ and the higher valence edge in SiC"}, "standard_errors": {}, "definitions": {"valence_offset_eV": "The film's valence edge less the substrate's.", "conduction_offset_eV": "The film's conduction edge less the substrate's.", "work_of_separation_J_per_m2": "The energy to part the interface into two relaxed slabs, with the film still strained.", "shortest_distance_across_A": "The shortest distance between an atom of the substrate and one of the film.", "interface_dipole_eV": "How far joining raises the film's levels against the substrate's, from where a common vacuum level puts them."}, "search": ["the learned potential PET-MAD, with D3's dispersion, relaxed 32 placings, and has a work of separation of 2.29 J/m² for this one", "SiC ends, before relaxing and in one cell of its face, in Si₄C₄, Si₄C₄ at 1.5 Å", "CaWO₄ ends, before relaxing and in one cell of its face, in O₂, CaW at 1.0 Å, O₂ at 2.0 Å, O₂ at 2.8 Å"], "other_endings": [], "bonding": "shortest distance across 1.68 Å (O–Si, the film's atom first); contacts within 1.17 times their covalent radii and 0.7 Å of both atoms' shortest: O–Si 7.5 per nm² at 1.68–1.80 Å, W–C 3.7 per nm² at 2.20–2.22 Å, Ca–C 3.7 per nm² at 2.56–2.66 Å", "structure": {"cell_A": [[5.324, 0.0, 0.0], [0.0, 10.063, 0.0], [0.0, 0.0, 50.4]], "symbols": "Si Si Si Si C C C C Si Si Si Si C C C C Si Si Si Si C C C C Si Si Si Si C C C C Si Si Si Si C C C C Si Si Si Si C C C C Si Si Si Si C C C C Si Si Si Si C C C C Si Si Si Si C C C C Si Si Si Si C C C C Si Si Si Si C C C C Si Si Si Si C C C C O O Ca W O O O O Ca W O O O O Ca W O O O O Ca W O O O O Ca W O O O O Ca W O O O O Ca W O O O O Ca W O O O O Ca W O O O O Ca W O O O O Ca W O O O O Ca W O O O O Ca W O O O O Ca W O O", "substrate_atoms": 96, "positions_from_the_learned_potential_A": [[2.85, 0.12, 6.85], [2.47, 5.15, 6.86], [1.08, 2.62, 6.88], [4.24, 7.65, 6.88], [2.64, 1.85, 6.61], [2.68, 6.88, 6.62], [0.9, 4.35, 6.69], [4.42, 9.38, 6.69], [0.02, 10.05, 8.13], [5.3, 5.02, 8.13], [3.54, 2.51, 8.1], [1.78, 7.54, 8.1], [5.3, 1.87, 8.15], [0.02, 6.9, 8.15], [3.55, 4.39, 8.15], [1.77, 9.42, 8.15], [2.67, 10.06, 9.71], [2.65, 5.03, 9.71], [0.88, 2.52, 9.72], [4.44, 7.55, 9.72], [2.66, 1.89, 9.69], [2.66, 6.92, 9.69], [0.87, 4.41, 9.7], [4.45, 9.44, 9.7], [0.0, 10.06, 11.24], [5.32, 5.03, 11.24], [3.55, 2.51, 11.23], [1.78, 7.54, 11.23], [5.32, 1.88, 11.24], [0.0, 6.91, 11.24], [3.55, 4.41, 11.24], [1.78, 9.44, 11.24], [2.66, 10.06, 12.77], [2.66, 5.03, 12.77], [0.89, 2.52, 12.77], [4.44, 7.55, 12.77], [2.66, 1.88, 12.77], [2.66, 6.92, 12.77], [0.89, 4.41, 12.77], [4.44, 9.44, 12.77], [0.0, 10.06, 14.31], [0.0, 5.03, 14.31], [3.55, 2.52, 14.31], [1.77, 7.55, 14.31], [0.0, 1.88, 14.31], [0.0, 6.92, 14.31], [3.55, 4.41, 14.31], [1.77, 9.44, 14.31], [2.66, 10.06, 15.85], [2.66, 5.03, 15.85], [0.89, 2.52, 15.85], [4.44, 7.55, 15.85], [2.66, 1.88, 15.85], [2.66, 6.92, 15.85], [0.89, 4.41, 15.85], [4.44, 9.44, 15.85], [0.0, 10.06, 17.38], [0.0, 5.03, 17.38], [3.55, 2.52, 17.38], [1.77, 7.55, 17.38], [0.0, 1.88, 17.38], [0.0, 6.92, 17.38], [3.55, 4.41, 17.38], [1.77, 9.44, 17.38], [2.66, 10.06, 18.92], [2.66, 5.03, 18.92], [0.88, 2.51, 18.93], [4.45, 7.55, 18.92], [2.66, 1.88, 18.92], [2.67, 6.92, 18.91], [0.89, 4.41, 18.91], [4.44, 9.44, 18.92], [0.0, 10.06, 20.46], [0.0, 5.02, 20.44], [3.53, 2.52, 20.46], [1.79, 7.55, 20.44], [5.31, 1.88, 20.48], [0.02, 6.92, 20.45], [3.55, 4.41, 20.44], [1.78, 9.45, 20.45], [2.65, 10.06, 22.04], [2.67, 5.01, 22.01], [0.85, 2.52, 22.03], [4.47, 7.56, 22.01], [2.63, 1.88, 22.02], [2.72, 6.9, 21.96], [0.9, 4.4, 21.95], [4.43, 9.45, 21.99], [0.07, 10.05, 23.48], [5.26, 5.04, 23.43], [3.55, 2.6, 23.47], [1.8, 7.58, 23.37], [5.26, 1.88, 23.63], [0.07, 6.9, 23.49], [3.57, 4.4, 23.47], [1.76, 9.4, 23.49], [4.02, 1.21, 43.79], [2.2, 3.97, 43.79], [0.45, 2.58, 42.8], [3.11, 5.1, 42.79], [1.82, 0.99, 41.89], [4.41, 4.19, 41.9], [4.38, 1.71, 40.99], [1.85, 3.46, 40.99], [0.45, 5.1, 40.03], [3.12, 2.59, 40.06], [2.3, 1.36, 39.06], [3.94, 3.81, 39.06], [1.28, 3.81, 38.16], [4.96, 1.36, 38.16], [3.12, 5.1, 37.17], [0.45, 2.59, 37.15], [4.49, 3.36, 36.18], [1.74, 1.81, 36.17], [1.74, 4.33, 35.31], [4.49, 0.84, 35.31], [3.12, 2.59, 34.32], [0.45, 5.1, 34.33], [4.96, 3.88, 33.33], [1.28, 1.29, 33.32], [3.94, 1.29, 32.47], [2.3, 3.88, 32.46], [0.45, 2.59, 31.47], [3.12, 5.1, 31.46], [1.83, 0.84, 30.48], [4.4, 4.33, 30.48], [4.46, 1.84, 29.5], [1.87, 3.37, 29.62], [0.44, 5.03, 28.64], [3.12, 2.6, 28.6], [2.42, 1.24, 27.69], [3.95, 3.8, 27.56], [1.35, 3.63, 26.93], [0.01, 1.32, 26.35], [2.92, 5.11, 25.87], [0.93, 2.57, 25.52], [0.7, 4.33, 24.74], [2.6, 2.07, 24.89], [4.02, 6.24, 43.79], [2.2, 9.0, 43.79], [0.45, 7.62, 42.8], [3.11, 0.07, 42.79], [1.82, 6.02, 41.89], [4.41, 9.22, 41.9], [4.38, 6.74, 40.99], [1.85, 8.49, 40.99], [0.45, 0.07, 40.03], [3.12, 7.62, 40.06], [2.3, 6.4, 39.06], [3.94, 8.84, 39.06], [1.28, 8.84, 38.16], [4.96, 6.39, 38.16], [3.12, 0.07, 37.17], [0.45, 7.62, 37.15], [4.49, 8.39, 36.18], [1.74, 6.85, 36.17], [1.74, 9.36, 35.31], [4.49, 5.88, 35.31], [3.12, 7.62, 34.32], [0.45, 0.07, 34.33], [4.96, 8.91, 33.33], [1.28, 6.32, 33.32], [3.94, 6.32, 32.47], [2.3, 8.91, 32.46], [0.45, 7.62, 31.47], [3.12, 0.07, 31.46], [1.83, 5.87, 30.48], [4.4, 9.36, 30.48], [4.42, 6.82, 29.54], [1.81, 8.42, 29.6], [0.44, 0.06, 28.61], [3.07, 7.58, 28.66], [2.25, 6.32, 27.72], [3.86, 8.79, 27.61], [1.15, 8.78, 26.72], [4.85, 6.43, 26.4], [2.88, 9.97, 25.86], [0.32, 7.72, 25.53], [4.65, 9.18, 24.79], [2.11, 7.1, 25.0]], "relaxed_positions_A": [[2.85, 0.12, 6.85], [2.47, 5.15, 6.86], [1.08, 2.62, 6.88], [4.24, 7.65, 6.88], [2.64, 1.85, 6.61], [2.68, 6.88, 6.62], [0.9, 4.35, 6.69], [4.42, 9.38, 6.69], [0.02, 10.05, 8.13], [5.3, 5.02, 8.13], [3.54, 2.51, 8.1], [1.78, 7.54, 8.1], [5.3, 1.87, 8.15], [0.02, 6.9, 8.15], [3.55, 4.39, 8.15], [1.77, 9.42, 8.15], [2.67, 10.06, 9.71], [2.65, 5.03, 9.71], [0.88, 2.52, 9.72], [4.44, 7.55, 9.72], [2.66, 1.89, 9.69], [2.66, 6.92, 9.69], [0.87, 4.41, 9.7], [4.45, 9.44, 9.7], [0.0, 10.06, 11.24], [5.32, 5.03, 11.24], [3.55, 2.51, 11.23], [1.78, 7.54, 11.23], [5.32, 1.88, 11.24], [0.0, 6.91, 11.24], [3.55, 4.41, 11.24], [1.78, 9.44, 11.24], [2.66, 10.06, 12.77], [2.66, 5.03, 12.77], [0.89, 2.52, 12.77], [4.44, 7.55, 12.77], [2.66, 1.88, 12.77], [2.66, 6.92, 12.77], [0.89, 4.41, 12.77], [4.44, 9.44, 12.77], [0.0, 10.06, 14.31], [0.0, 5.03, 14.31], [3.55, 2.52, 14.31], [1.77, 7.55, 14.31], [0.0, 1.88, 14.31], [0.0, 6.92, 14.31], [3.55, 4.41, 14.31], [1.77, 9.44, 14.31], [2.66, 10.06, 15.85], [2.66, 5.03, 15.85], [0.89, 2.52, 15.85], [4.44, 7.55, 15.85], [2.66, 1.88, 15.85], [2.66, 6.92, 15.85], [0.89, 4.41, 15.85], [4.44, 9.44, 15.85], [0.0, 10.06, 17.38], [0.0, 5.03, 17.38], [3.55, 2.52, 17.38], [1.77, 7.55, 17.38], [0.0, 1.88, 17.38], [0.0, 6.92, 17.38], [3.55, 4.41, 17.38], [1.77, 9.44, 17.38], [2.66, 10.06, 18.92], [2.66, 5.03, 18.92], [0.88, 2.52, 18.93], [4.44, 7.55, 18.93], [2.66, 1.88, 18.93], [2.67, 6.91, 18.92], [0.89, 4.41, 18.91], [4.44, 9.44, 18.92], [0.0, 10.06, 20.46], [-0.0, 5.03, 20.45], [3.53, 2.52, 20.46], [1.79, 7.55, 20.44], [5.31, 1.88, 20.48], [0.02, 6.92, 20.47], [3.55, 4.41, 20.44], [1.78, 9.44, 20.46], [2.65, 10.06, 22.04], [2.67, 5.01, 22.01], [0.86, 2.52, 22.04], [4.47, 7.55, 22.02], [2.63, 1.88, 22.02], [2.72, 6.89, 21.97], [0.89, 4.4, 21.98], [4.43, 9.45, 22.0], [0.07, 10.04, 23.49], [5.27, 5.02, 23.45], [3.55, 2.6, 23.47], [1.78, 7.58, 23.37], [5.26, 1.87, 23.65], [0.07, 6.89, 23.52], [3.57, 4.4, 23.48], [1.76, 9.4, 23.5], [3.97, 1.25, 43.73], [2.16, 4.01, 43.73], [0.41, 2.62, 42.74], [3.07, 5.14, 42.73], [1.78, 1.03, 41.84], [4.36, 4.23, 41.85], [4.34, 1.75, 40.93], [1.81, 3.5, 40.94], [0.41, 5.14, 39.97], [3.07, 2.63, 40.01], [2.26, 1.4, 39.0], [3.89, 3.85, 39.0], [1.23, 3.84, 38.11], [4.91, 1.4, 38.1], [3.07, 5.14, 37.11], [0.41, 2.63, 37.1], [4.44, 3.4, 36.12], [1.69, 1.85, 36.12], [1.69, 4.37, 35.25], [4.44, 0.88, 35.25], [3.07, 2.63, 34.26], [0.41, 5.14, 34.27], [4.91, 3.92, 33.27], [1.23, 1.33, 33.27], [3.89, 1.33, 32.41], [2.25, 3.92, 32.41], [0.41, 2.63, 31.42], [3.07, 5.14, 31.41], [1.78, 0.88, 30.43], [4.35, 4.37, 30.43], [4.38, 1.87, 29.49], [1.84, 3.42, 29.6], [0.4, 5.06, 28.57], [3.06, 2.63, 28.55], [2.39, 1.23, 27.67], [3.96, 3.8, 27.53], [1.4, 3.61, 26.96], [-0.04, 1.33, 26.39], [2.91, 5.11, 25.85], [0.91, 2.55, 25.53], [0.68, 4.32, 24.79], [2.59, 2.06, 24.9], [3.97, 6.28, 43.73], [2.16, 9.04, 43.73], [0.41, 7.66, 42.74], [3.07, 0.11, 42.73], [1.78, 6.06, 41.84], [4.36, 9.26, 41.85], [4.34, 6.78, 40.93], [1.81, 8.53, 40.94], [0.41, 0.11, 39.97], [3.07, 7.66, 40.01], [2.26, 6.44, 39.0], [3.89, 8.88, 39.0], [1.23, 8.88, 38.11], [4.91, 6.43, 38.1], [3.07, 0.11, 37.11], [0.41, 7.66, 37.1], [4.44, 8.43, 36.12], [1.69, 6.89, 36.12], [1.69, 9.4, 35.25], [4.44, 5.92, 35.25], [3.07, 7.66, 34.26], [0.41, 0.11, 34.27], [4.91, 8.95, 33.27], [1.23, 6.36, 33.27], [3.89, 6.36, 32.41], [2.25, 8.95, 32.41], [0.41, 7.66, 31.42], [3.07, 0.11, 31.41], [1.78, 5.91, 30.43], [4.35, 9.4, 30.43], [4.36, 6.84, 29.56], [1.78, 8.47, 29.59], [0.4, 0.09, 28.55], [3.03, 7.61, 28.64], [2.23, 6.33, 27.72], [3.86, 8.79, 27.58], [1.18, 8.76, 26.74], [4.84, 6.43, 26.46], [2.88, 9.98, 25.84], [0.3, 7.71, 25.55], [4.66, 9.18, 24.82], [2.1, 7.1, 25.01]], "largest_force_eV_per_A": 0.036}, "notes_on_the_results": {"warnings": ["The joined cell has rearranged, moving an atom of O in CaWO₄ by 1.8 Å, and another search could end elsewhere."]}, "run_times": ["structure search with the learned potential PET-MAD and D3 (180 atoms): 503 s on 16 vCPUs (Intel Xeon).", "r²SCAN+rVV10 potentials and edges of a bulk crystal in our DFT code, 2 runs (8 to 12 atoms): 8 to 9 s each on 16 vCPUs (AMD EPYC, Intel Xeon).", "HSE06 band edges of a bulk crystal in our DFT code, 2 runs (8 to 12 atoms): 6 to 14 s each on 16 vCPUs (AMD EPYC).", "r²SCAN+rVV10 relaxation of a slab in our DFT code, 3 runs (84 to 180 atoms): 41 to 404 s each on 16 vCPUs (AMD EPYC).", "r²SCAN+rVV10 single point of a slab in our DFT code, 3 runs (84 to 180 atoms): 14 to 176 s each on 16 vCPUs (AMD EPYC, Intel Xeon)."]}